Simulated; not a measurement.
{"series": "On bare bixbyite In₂O₃(111), HL hands one L to one In atom, while the rest of it bonds to an O atom", "what_changes": "the ligand L", "about": "These values are gathered from the members' own records, and the series may have further members that aren't given here. A pair of members is compared in the methods that have both. The methods disagree on it if two put it in opposite orders, each by more than any stated margin, and it's otherwise too close to tell if one is within that margin. Signs are counted likewise. A percentage is null where the mean size is within the margin. Agreement between methods doesn't show that they're right.", "quantities": [{"quantity": "the adsorption energy, in eV", "methods_and_checks": ["A model of a step in thermal atomic layer etching. Materials and reagents are varied systematically, so this pair needn't be a known or workable etch. A star marks what is bound to the surface. Each gas is the one written molecule, though some would condense or form dimers, as those of Al and Ga do strongly. Plane-wave PAW DFT on slabs in the DFT code, with no zero-point terms. A learned potential proposed the structures, r²SCAN+rVV10 converged them, and any other method is a single point on those. This sort of step hasn't been checked against measurements on surfaces. RPBE has no dispersion term, so can put a state that dispersion binds, as it does a large adsorbed molecule, far too high. The methods' agreement is therefore also counted without it. A search with twice the effort and another seed led DFT to a highest saddle or a product over 0.1 eV lower in 8 of 28 repeated cases (by up to 1.19 eV), and to another sort of outcome in 3. On bare oxides alone, it found a lower one in 4 of 7."], "members": [{"member": "acac", "note": "O* + Hacac → O–H* + acac*. acac is acetylacetonate. ", "r²SCAN+rVV10": -1.6, "HSE06-D3(BJ)": -1.5, "rev-vdW-DF2": -1.21, "RPBE": 0.16, "ωB97M-V": -1.63}, {"member": "hfac", "note": "O* + Hhfac → O–H* + hfac*. hfac is hexafluoroacetylacetonate. ", "r²SCAN+rVV10": -1.21, "HSE06-D3(BJ)": -0.93, "rev-vdW-DF2": -0.76, "RPBE": 0.68, "ωB97M-V": -1.15}, {"member": "tfac", "note": "O* + Htfac → O–H* + tfac*. tfac is trifluoroacetylacetonate. ", "r²SCAN+rVV10": -1.39, "HSE06-D3(BJ)": -1.2, "rev-vdW-DF2": -0.96, "RPBE": 0.39, "ωB97M-V": -1.4}], "agreement": {"margin": 0.03, "all methods but RPBE": {"on_each_member's_sign": {"agree": 3, "disagree": 0}, "on_each_pair's_order": {"agree": 3, "disagree": 0}}, "all methods": {"on_each_member's_sign": {"agree": 0, "disagree": 3}, "on_each_pair's_order": {"agree": 3, "disagree": 0}}, "HSE06-D3(BJ) against r²SCAN+rVV10": {"on_each_member's_sign": {"agree": 3, "disagree": 0}, "on_each_pair's_order": {"agree": 3, "disagree": 0}, "mean_difference": 0.19, "mean_absolute_difference_as_percent_of_the_mean_size": 13.6, "mean_absolute_difference_in_changes_between_members_as_percent_of_their_mean_size": 46.2}, "rev-vdW-DF2 against r²SCAN+rVV10": {"on_each_member's_sign": {"agree": 3, "disagree": 0}, "on_each_pair's_order": {"agree": 3, "disagree": 0}, "mean_difference": 0.423, "mean_absolute_difference_as_percent_of_the_mean_size": 30.2, "mean_absolute_difference_in_changes_between_members_as_percent_of_their_mean_size": 15.4}, "ωB97M-V against r²SCAN+rVV10": {"on_each_member's_sign": {"agree": 3, "disagree": 0}, "on_each_pair's_order": {"agree": 3, "disagree": 0}, "mean_difference": 0.00667, "mean_absolute_difference_as_percent_of_the_mean_size": 2.4, "mean_absolute_difference_in_changes_between_members_as_percent_of_their_mean_size": 23.1}, "RPBE against r²SCAN+rVV10": {"on_each_member's_sign": {"agree": 0, "disagree": 3}, "on_each_pair's_order": {"agree": 3, "disagree": 0}, "mean_difference": 1.81, "mean_absolute_difference_as_percent_of_the_mean_size": 129.3, "mean_absolute_difference_in_changes_between_members_as_percent_of_their_mean_size": 33.3}}}, {"quantity": "the reaction energy, in eV", "methods_and_checks": ["A model of a step in thermal atomic layer etching. Materials and reagents are varied systematically, so this pair needn't be a known or workable etch. A star marks what is bound to the surface. Each gas is the one written molecule, though some would condense or form dimers, as those of Al and Ga do strongly. Plane-wave PAW DFT on slabs in the DFT code, with no zero-point terms. A learned potential proposed the structures, r²SCAN+rVV10 converged them, and any other method is a single point on those. This sort of step hasn't been checked against measurements on surfaces. RPBE has no dispersion term, so can put a state that dispersion binds, as it does a large adsorbed molecule, far too high. The methods' agreement is therefore also counted without it. A search with twice the effort and another seed led DFT to a highest saddle or a product over 0.1 eV lower in 8 of 28 repeated cases (by up to 1.19 eV), and to another sort of outcome in 3. On bare oxides alone, it found a lower one in 4 of 7."], "members": [{"member": "acac", "note": "O* + Hacac → O–H* + acac*. acac is acetylacetonate. It's to the lowest product that was found, and not the path's own. In that product the ligand is mainly on another metal atom than the reacting one.", "r²SCAN+rVV10": -2.72, "HSE06-D3(BJ)": -2.61, "rev-vdW-DF2": -2.14, "RPBE": -0.78, "ωB97M-V": -2.84}, {"member": "hfac", "note": "O* + Hhfac → O–H* + hfac*. hfac is hexafluoroacetylacetonate. It's to the lowest product that was found, and not the path's own. In that product the ligand is mainly on another metal atom than the reacting one.", "r²SCAN+rVV10": -3.06, "HSE06-D3(BJ)": -2.84, "rev-vdW-DF2": -2.4, "RPBE": -1.01, "ωB97M-V": -3.14}, {"member": "tfac", "note": "O* + Htfac → O–H* + tfac*. tfac is trifluoroacetylacetonate. It's to the lowest product that was found, and not the path's own. In that product the ligand is mainly on another metal atom than the reacting one.", "r²SCAN+rVV10": -2.92, "HSE06-D3(BJ)": -2.76, "rev-vdW-DF2": -2.27, "RPBE": -0.87, "ωB97M-V": -3.04}], "agreement": {"margin": 0.03, "all methods but RPBE": {"on_each_member's_sign": {"agree": 3, "disagree": 0}, "on_each_pair's_order": {"agree": 3, "disagree": 0}}, "all methods": {"on_each_member's_sign": {"agree": 3, "disagree": 0}, "on_each_pair's_order": {"agree": 3, "disagree": 0}}, "HSE06-D3(BJ) against r²SCAN+rVV10": {"on_each_member's_sign": {"agree": 3, "disagree": 0}, "on_each_pair's_order": {"agree": 3, "disagree": 0}, "mean_difference": 0.163, "mean_absolute_difference_as_percent_of_the_mean_size": 5.6, "mean_absolute_difference_in_changes_between_members_as_percent_of_their_mean_size": 32.4}, "rev-vdW-DF2 against r²SCAN+rVV10": {"on_each_member's_sign": {"agree": 3, "disagree": 0}, "on_each_pair's_order": {"agree": 3, "disagree": 0}, "mean_difference": 0.63, "mean_absolute_difference_as_percent_of_the_mean_size": 21.7, "mean_absolute_difference_in_changes_between_members_as_percent_of_their_mean_size": 23.5}, "ωB97M-V against r²SCAN+rVV10": {"on_each_member's_sign": {"agree": 3, "disagree": 0}, "on_each_pair's_order": {"agree": 3, "disagree": 0}, "mean_difference": -0.107, "mean_absolute_difference_as_percent_of_the_mean_size": 3.7, "mean_absolute_difference_in_changes_between_members_as_percent_of_their_mean_size": 11.8}, "RPBE against r²SCAN+rVV10": {"on_each_member's_sign": {"agree": 3, "disagree": 0}, "on_each_pair's_order": {"agree": 3, "disagree": 0}, "mean_difference": 2.01, "mean_absolute_difference_as_percent_of_the_mean_size": 69.4, "mean_absolute_difference_in_changes_between_members_as_percent_of_their_mean_size": 32.4}}}]}